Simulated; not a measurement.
{"property": "how strain changes a point defect's energies", "host": "germanium", "formula": "Ge", "defect": "B on a site of Ge paired with an interstitial H", "symbol": "B_Ge–H_i", "method": "Plane-wave PAW DFT, in a supercell of 256 sites with one k-point away from Γ, Gaussian smearing of 0.01 eV and no symmetry, at 0 K and without vibrations, dispersion or spin–orbit coupling. Each charge starts from its own lowest site, structure and spin, which a search of many sites, rebonded shapes and random moves had found in r²SCAN and HSE06, without strain and with an older build. HSE06 relaxed the atoms to 0.005 eV/Å without strain, and to 0.01 at each strain of the series. DD-r²SCAN and r²SCAN each moved the atoms again, without strain. Each method has its own lattice and elastic constants, and its cutoff's middle is 510 eV in HSE06, 570 eV in DD-r²SCAN and 570 eV in r²SCAN. DD-r²SCAN is a dielectric-dependent global hybrid on r²SCAN, whose 5.8% of exact exchange is the inverse of r²SCAN's optical permittivity. Each relaxed cell was searched for lower electronic states. A strained one starts from the unstrained structure and magnetic order, so another form may come lower under strain. Dipoles come from the stress less the perfect supercell's, averaged over the defect's own symmetry.", "known_error": "Against measurements, and as a share of their mean size, HSE06 missed the volumes of 12 dopants in Si, Ge, GaAs and diamond by 20% on average, the pressure shifts of 16 levels in Si, Ge, GaAs and InP by 19%, and the traceless dipoles of 6 defects in Si and diamond by 26%, with every clear sign right. Most of those levels' shifts are largely the band's own. No other host was checked, and so no oxide or nitride.", "definitions": "Strain and stress are positive in tension. The conventional cell's a lies along x and its b in the plane of x and y, and tensors are listed as xx, yy, zz, yz, xz and xy. The elastic dipole is minus the formation energy's slope in the strain, with the atoms' chemical potentials fixed. The relaxation volume is that energy's slope in the pressure, where 1 Å³ is 6.24 meV/GPa. It's the crystal's change of volume at a fixed number of sites. An atom's listed neighbours are only its nearest, and may leave out bonds that are over about a tenth longer. Germanium's gap and conduction edge are taken at L, as in the real crystal, though a method can put Γ lower. Under biaxial strain the crystal is a film on the named plane with a free face, and under uniaxial stress a bar along the named direction with free sides, both by linear elasticity. Slopes are for the printed orientation under each equivalent plane or direction. The series takes at each sign the one that lowers the energy most, as if the defect could turn.", "notes": ["In this host relaxation volumes, and the slopes that follow from them, depend on the supercell's size. In r²SCAN a larger supercell changed 9 of 13 tested states' relaxation volumes in this host by 12 to 36%."], "host_crystal": {"space_group": "Fd-3m", "a_b_c_Å": {"HSE06": [5.686, 5.686, 5.686], "DD-r²SCAN": [5.667, 5.667, 5.667], "r²SCAN": [5.676, 5.676, 5.676]}, "volume_per_atom_Å3": {"HSE06": 22.98, "DD-r²SCAN": 22.75, "r²SCAN": 22.86}, "bulk_modulus_GPa": {"HSE06": 72, "DD-r²SCAN": 74, "r²SCAN": 72}, "elastic_constants_in_HSE06_GPa": {"C11": 128, "C12": 44, "C44": 68}, "band_gap_eV": {"HSE06": 0.74, "DD-r²SCAN": 0.67, "r²SCAN": 0.43}, "gap_under_pressure_meV_per_GPa": {"HSE06": 51.2, "DD-r²SCAN": 48.4, "r²SCAN": 46.5}}, "states": [{"charge": 0, "net_spin_μB": 0, "structure_in_HSE06": {"point_group_within_0.04_Å": "3m", "in_words": "One B has 1 H at 1.30 Å and 3 Ge at 2.13 Å, and lies 0.29 Å from a site of Ge, which in the perfect crystal has 4 neighbours at a mean 2.46 Å. One H lies between the sites, with 1 B at 1.30 Å and 1 Ge at 1.75 Å. The host's other largest moves are Ge by 0.30 Å.", "nearest_atoms_Å": ["B 0.38 -0.38 0.38", "H -0.38 0.38 -0.38", "Ge -1.39 1.39 -1.39", "Ge 1.52 -1.52 -1.01", "Ge -1.01 -1.52 1.52", "Ge 1.52 1.01 1.52"]}, "Bader_charges_and_volumes_in_HSE06": "B +0.04 e and 11.9 Å³; H -0.55 e and 7.5 Å³", "elastic_dipole_eV": {"HSE06": [-4.6, -4.6, -4.6, -1.9, 1.9, -1.9], "DD-r²SCAN": [-4.5, -4.5, -4.5, -1.8, 1.8, -1.8], "r²SCAN": [-4.4, -4.4, -4.4, -1.8, 1.8, -1.8]}, "relaxation_volume_Å3": {"HSE06": -10.2, "DD-r²SCAN": -9.8, "r²SCAN": -9.9}, "slopes_of_the_formation_energy": {"meV_per_%_of_biaxial_strain": {"(0 0 1), (0 1 0), (1 0 0)": {"HSE06": 60, "DD-r²SCAN": 59, "r²SCAN": 58}}, "meV_per_%_of_strain_under_uniaxial_stress": {"[1 1 0], [1 0 -1], [0 1 1]": {"HSE06": 48, "DD-r²SCAN": 47, "r²SCAN": 47}, "[1 -1 0], [1 0 1], [0 1 -1]": {"HSE06": 10, "DD-r²SCAN": 10, "r²SCAN": 10}}}}], "agreement_of_the_methods": "Each of the defect's volumes and slopes has 3 methods. Of the 4 that aren't close to zero, they agree on every sign, and their range is a median 3% of the largest size.", "series_in_HSE06": {"hydrostatic_pressure": {"volume_change_%": [-1.5, 0.0, 1.5], "pressure_GPa": [1.12, 0.0, -1.04], "band_gap_eV": [0.796, 0.74, 0.686], "charge_0": {"change_in_formation_energy_meV": [-70, 0, 67], "mean_distance_from_B_to_its_1_nearest_H_Å": [1.298, 1.303, 1.307], "mean_distance_from_H_to_its_1_nearest_B_Å": [1.298, 1.303, 1.307]}}, "biaxial_strain_on_(0 0 1)_unless_another_is_named": {"strain_%": [-2.0, -1.0, 0.0, 1.0, 2.0], "stress_GPa": [-3.05, -1.47, 0.0, 1.36, 2.62], "volume_change_per_unit_strain": 1.3, "band_gap_eV": [0.714, 0.735, 0.74, 0.598, 0.45], "charge_0": {"change_in_formation_energy_meV": [-128, -62, 0, 58, 113], "mean_distance_from_B_to_its_1_nearest_H_Å": [1.295, 1.299, 1.303, 1.306, 1.308], "mean_distance_from_H_to_its_1_nearest_B_Å": [1.295, 1.299, 1.303, 1.306, 1.308]}}, "uniaxial_stress_along_[1 1 0]_unless_another_is_named": {"strain_%": [-1.0, 0.0, 1.0], "stress_GPa": [-1.42, 0.0, 1.35], "volume_change_per_unit_strain": 0.64, "band_gap_eV": [0.639, 0.74, 0.615], "charge_0": {"direction": ["[1 1 0]", null, "[1 -1 0]"], "change_in_formation_energy_meV": [-49, 0, 9], "mean_distance_from_B_to_its_1_nearest_H_Å": [1.304, 1.303, 1.307], "mean_distance_from_H_to_its_1_nearest_B_Å": [1.304, 1.303, 1.307]}}}, "run_times": ["HSE06 relaxation and search for lower states of the perfect supercell, in the DFT code (256 atoms): 115 s on one H200.", "HSE06 relaxation and search for lower states, in the DFT code (257 atoms): 131 s on one H100.", "HSE06 relaxations and searches for lower states under strain of the perfect supercell, in the DFT code (256 atoms): 223 s on one H100.", "HSE06 relaxations and searches for lower states under strain of the perfect supercell, in the DFT code, 3 runs (256 atoms): 217 to 415 s each on one H200.", "HSE06 relaxations and searches for lower states under strain, in the DFT code (257 atoms): 1,040 s on one H200.", "DD-r²SCAN relaxation and search for lower states of the perfect supercell, in the DFT code (256 atoms): 132 s on one H200.", "DD-r²SCAN relaxation and search for lower states, in the DFT code (257 atoms): 159 s on one H200.", "r²SCAN relaxation and search for lower states of the perfect supercell, in the DFT code (256 atoms): 295 s on 32 vCPUs (AMD EPYC).", "r²SCAN relaxation and search for lower states, in the DFT code (257 atoms): 623 s on 32 vCPUs (AMD EPYC)."]}